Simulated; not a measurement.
{"reaction": "Ni(acac)2 + SiH2Cl2 → Ni(SiHCl2)(acac) + Hacac", "what": "Silylation in the gas: the SiHCl2 of SiH2Cl2 takes the place of acac on Ni, and that leaves with its H.", "abbreviations": {"Hacac": "acetylacetone (enol), C5H8O2", "acac": "acetylacetonate, C5H7O2"}, "about": "One reaction of two uncharged molecules in the gas. The first is a precursor for atomic layer or chemical vapour deposition, a fragment of one or the product of its earlier exchanges, and the other a co-reactant, etchant, by-product or radical that it may meet. Such reactions run where doses overlap, and are only analogues of those on a surface. The reaction was listed by rule, so the same pair may react faster in another way, and its molecules may never have been made. Each is taken as a monomer, though some, such as BH3 and many of Al's, dimerise. Formulas show which atoms are joined, and no multiple bonds.", "method": {"program": "PySCF 2.15.1, in Gaussian basis sets with density fitting. Elements beyond Kr have scalar-relativistic core potentials, and lighter ones no relativity.", "search": "The learned potential OrbMol-v2 searched each molecule's shapes, conformers and spins. It sought the path from random guesses with the bonds half made, and by drawing the free molecules together, and followed each saddle down on both sides. Isomers of one complex are taken to interconvert freely.", "structures": "The lowest few forms of each molecule and the lowest path's saddles were relaxed in ωB97X-D3(BJ), in def2-TZVP with def2-SVP on C and H. So were that path's intermediates, and the reactants' complex and the deepest one where the potential binds them by over 34 kJ/mol, in one whole spin. That functional also gave the harmonic vibrations (by finite differences), the dipoles, the Mayer bond orders and the Hirshfeld charges, whose free atoms are spherical, spin-restricted Hartree–Fock ones. A structure that is marked as repeated is ωB97X-V's instead, as are its vibrations.", "energies": "Single points on those structures in def2-TZVPD, with no counterpoise correction. ωB97M-V is the main method, and each molecule has the spin that is lowest in it. Open shells are unrestricted, and so is a singlet saddle, pair's complex or molecule with a partly filled d shell, where ωB97X-D3(BJ) finds that lower. Those states were tested for stability only in that functional, from which the others start. The d⁰ molecules of Cr, Ru and Os were tested too, unless a doubt says otherwise, but are taken as open shells only where all four functionals prefer that by 8 kJ/mol or more, since exact exchange favours it. Other singlet molecules are restricted and untested. r²SCAN has no exact exchange, and usually puts barriers too low. Spin–orbit coupling is left out, but for the levels of free O, OH and halogen atoms, which are from separate first-order PBE0 runs in our DFT code.", "thermal_terms": "Ideal gases at 1 bar, of rigid rotors with unscaled harmonic vibrations, each in one conformer. The entropy of modes under about 100 cm⁻¹ is damped by Grimme's formula. All the methods share these terms.", "rates": "Transition-state theory from the free reactants over each saddle, with Eckart's tunnelling. That is in series with their meeting, as hard spheres 5 Å across, and with the products' parting, by detailed balance with such a meeting (or for a single product, with its falling apart at kT/h). They're forward rates, in the limit of high pressure, with any complex in a steady state. An error of 10 kJ/mol changes one eightfold at 300 °C. The shared entropies' error can be tenfold too, and isn't in the spread."}, "known_errors": ["Against measurements on small molecules, ωB97M-V missed three of our five marks. Its reaction enthalpies are off by 7 kJ/mol on average (8%) in 27 cases with no transition metal, which passed, and by 20 (24%) in 14 with one, which missed. Its 16 rates of abstraction are off threefold on average, which passed. Its 12 other rates are off twentyfold, and their changes between like cases by 106%, which missed. The worst are its only two of transition metals: Ti(NMe2)4 with NH3 is ten million times too slow, for no known reason, and Fe(CO)4 with H2, which changes spin, 20,000 times too fast. Its 20 activation energies are off by 7 kJ/mol (42%), which missed. In that order CCSD(T), which lacks that Ti case, is off by 6%, 16%, elevenfold, eightfold and 21%. Four more cases have no calculated rate. Nearly all the rates are of silanes and germanes, and none is of Mo, W, Ru, Rh or Ir, nor of an exchange between centres, a silylation, an addition to an oxo or a transfer of O.", "In 47 random cases with a rate, most of them small, a separate search from other random starts gave one over ten times higher in 1 (2%), by 300,000 times, and over ten times lower in 2.", "DFT refines only the potential's lowest saddle for a stage, unless that fails. "], "molecules": {"Ni(acac)2": {"spin": "triplet", "other_spins_over_it_kJ_mol": {"singlet": {"ωB97M-V": 2.5, "PW6B95-D3(BJ)": -3.7, "PBE0-D3(BJ)": 3.9, "r²SCAN-D4": -16.6}}, "reacting_bonds": ["Ni–O 1.93 Å, order 0.53; summed over that group's 2 donor atoms, 1.03"], "charges_e": ["Ni +0.42"], "dipole_D": 0.79, "symmetry_number": 2}, "SiH2Cl2": {"spin": "singlet", "reacting_bonds": ["H–Si 1.47 Å, order 0.94"], "dipole_D": 1.23, "symmetry_number": 2}, "Ni(SiHCl2)(acac)": {"spin": "singlet", "other_spins_over_it_kJ_mol": {"triplet": {"ωB97M-V": 2.6, "PW6B95-D3(BJ)": 7.6, "PBE0-D3(BJ)": -5.0, "r²SCAN-D4": 22.0}}, "reacting_bonds": ["Ni–Si 2.15 Å, order 0.99"], "charges_e": ["Ni +0.07"], "dipole_D": 2.79, "symmetry_number": 1}, "Hacac": {"spin": "singlet", "reacting_bonds": ["H–O 1.01 Å, order 0.86"], "dipole_D": 3.23, "symmetry_number": 1}}, "reaction_enthalpy_at_298_K_kJ_mol": {"ωB97M-V": 136.5, "PW6B95-D3(BJ)": 126.0, "PBE0-D3(BJ)": 127.1, "r²SCAN-D4": 102.8, "range": "33.7 kJ/mol, 27% of their mean size", "signs": "agree"}, "of_which_zero_point_kJ_mol": 8.1, "reaction_entropy_at_298_K_J_mol_K": 0.8, "ωB97M-V_reaction_free_energy_at_1_bar_kJ_mol": {"100 °C": 136.1, "200 °C": 135.9, "300 °C": 135.6, "400 °C": 135.4}, "paths": [{"whole_spin": "singlet", "tries": 208, "path": "The lowest found. A lower one may exist.", "stages": [{"saddle_between": "the reactants' complex and the products' complex, by descents on the potential, whose saddle is like this one", "imaginary_mode_cm-1": "828i", "enthalpy_over_the_free_reactants_at_298_K_kJ_mol": {"ωB97M-V": 141.4, "PW6B95-D3(BJ)": 132.9, "PBE0-D3(BJ)": 123.6, "r²SCAN-D4": 80.0, "range": "61.4 kJ/mol, 51% of their mean size", "signs": "agree"}, "of_which_zero_point_kJ_mol": -0.4, "entropy_at_298_K_J_mol_K": -192.7, "parting": ["Ni–O 1.84 Å, order 0.61; summed over that group's 2 donor atoms, 0.68", "H–Si 1.74 Å, order 0.30"], "forming": ["Ni–Si 2.31 Å, order 0.70", "H–O 1.47 Å, order 0.21"], "other_bonds_between_the_two": ["Ni–H 1.58 Å, order 0.33"], "charge_on_the_first_reactants_atoms_e": -0.03, "structure_Å": "Ni 0.00 0.00 0.00; C -2.62 3.12 0.72; H -3.35 3.71 0.16; H -1.92 3.79 1.24; H -3.13 2.52 1.49; C -1.82 2.19 -0.16; O -1.00 1.46 0.50; C -2.05 2.22 -1.54; H -2.89 2.84 -1.85; C -1.37 1.56 -2.60; C -1.99 1.62 -3.98; H -1.27 2.06 -4.68; H -2.18 0.59 -4.32; H -2.93 2.19 -4.01; O -0.28 0.94 -2.54; C 2.25 -3.42 -0.51; H 2.15 -4.46 -0.18; H 3.19 -3.00 -0.12; H 2.31 -3.38 -1.61; C 1.10 -2.56 -0.05; O 1.20 -1.33 -0.40; C 0.04 -3.11 0.67; H 0.07 -4.17 0.90; C -1.06 -2.35 1.11; C -2.18 -3.01 1.88; H -3.12 -2.88 1.32; H -2.00 -4.09 2.04; H -2.30 -2.51 2.85; O -1.21 -1.10 0.92; Cl 3.30 0.91 -1.50; Si 1.76 1.47 -0.30; H 2.21 1.37 1.11; H 0.45 0.85 -1.26; Cl 1.35 3.44 -0.67"}]}, {"whole_spin": "triplet", "tries": 240, "path": "The lowest found. A lower one may exist.", "stages": [{"saddle_between": "the reactants' complex and the products' complex, by descents on the potential, whose saddle is like this one", "imaginary_mode_cm-1": "1174i", "enthalpy_over_the_free_reactants_at_298_K_kJ_mol": {"ωB97M-V": 123.9, "PW6B95-D3(BJ)": 121.7, "PBE0-D3(BJ)": 108.1, "r²SCAN-D4": 94.1, "range": "29.8 kJ/mol, 27% of their mean size", "signs": "agree"}, "of_which_zero_point_kJ_mol": -4.8, "entropy_at_298_K_J_mol_K": -176.1, "parting": ["H–Si 1.86 Å, order 0.36"], "forming": ["Ni–Si 2.49 Å, order 0.55", "H–O 1.21 Å, order 0.40"], "other_bonds_between_the_two": ["Ni–H 1.75 Å, order 0.20"], "charge_on_the_first_reactants_atoms_e": 0.1, "spin_on_them": 1.84, "structure_Å": "Ni 0.00 0.00 0.00; C -1.83 3.55 1.53; H -2.48 4.31 1.08; H -0.98 4.06 2.01; H -2.37 2.98 2.30; C -1.25 2.60 0.51; O -1.07 1.42 0.87; C -0.95 3.14 -0.80; H -1.19 4.19 -0.95; C -0.53 2.43 -1.89; C -0.45 3.06 -3.25; H 0.60 3.03 -3.60; H -1.05 2.47 -3.96; H -0.80 4.10 -3.26; O -0.15 1.17 -1.87; C 1.25 -3.70 -1.59; H 1.76 -4.57 -1.16; H 1.88 -3.27 -2.39; H 0.31 -4.02 -2.06; C 0.96 -2.63 -0.57; O 0.38 -1.59 -1.03; C 1.32 -2.83 0.77; H 1.83 -3.76 1.02; C 1.02 -1.95 1.82; C 1.40 -2.32 3.24; H 0.50 -2.31 3.87; H 1.89 -3.30 3.30; H 2.08 -1.54 3.63; O 0.43 -0.83 1.70; Cl 2.14 2.27 1.72; Si 2.24 1.08 0.04; H 0.79 1.08 -1.12; H 3.13 -0.06 0.39; Cl 3.29 2.17 -1.38"}]}], "rates": {"whole_spin": "triplet", "°C": [100, 200, 300, 400], "log10_rate_constant_cm3_per_molecule_and_s": {"ωB97M-V": [-33.1, -29.4, -26.9, -25.1], "PW6B95-D3(BJ)": [-32.8, -29.1, -26.7, -25.0], "PBE0-D3(BJ)": [-30.9, -27.6, -25.5, -23.9], "r²SCAN-D4": [-28.9, -26.1, -24.2, -22.8], "range": [4.2, 3.3, 2.7, 2.3]}, "ωB97M-V_log10_chance_per_collision": [-23.5, -19.8, -17.4, -15.7], "ωB97M-V_limited_at_300_°C_by": "a saddle", "ωB97M-V_tunnelling_factor_at_the_highest_saddle": [1.0, 1.0, 1.0, 1.0]}, "doubts": ["Some of these results are doubtful; see the notes after them."], "notes_on_the_results": {"doubts": ["Ni(acac)2 is lower as a singlet in PW6B95-D3(BJ) (4 kJ/mol) and r²SCAN-D4 (17 kJ/mol), but every method's values are for the triplet.", "Ni(SiHCl2)(acac) is lower as a triplet in PBE0-D3(BJ) (5 kJ/mol), but every method's values are for the singlet.", "The rate is the triplet path's, which the products in their lowest spins can reach only by a change of spin. That crossing wasn't calculated, and can make it far slower, unless they can first form in that spin at little cost.", "In the product an atom bridges the metal and a Si (Si–Cl 2.16 Å, order 0.86), which its formula doesn't show."]}, "run_times": ["search over shapes, conformers and spins, with the learned potential OrbMol-v2 (29 atoms): 203 s on 16 vCPUs (AMD EPYC).", "ωB97X-D3(BJ) relaxations and vibrations, and single points in four functionals, in PySCF, 2 runs (19 to 29 atoms): 8,611 to 9,470 s each on 16 vCPUs (AMD EPYC).", "search over shapes, conformers and spins, with the learned potential OrbMol-v2, 3 runs (5 to 19 atoms): 13 to 147 s each on 4 vCPUs (AMD EPYC, Intel Xeon).", "ωB97X-D3(BJ) relaxations and vibrations, and single points in four functionals, in PySCF (5 atoms): 66 s on 4 vCPUs (AMD EPYC).", "ωB97X-D3(BJ) relaxations and vibrations, and single points in four functionals, in PySCF (15 atoms): 399 s on 8 vCPUs (AMD EPYC).", "search for a reaction's path, with the learned potential OrbMol-v2, 4 runs (34 atoms): 1,640 to 3,090 s each on 16 vCPUs (AMD EPYC, Intel Xeon).", "ωB97X-D3(BJ) saddle search and vibrations, and single points in four functionals, in PySCF, 2 runs (34 atoms): 5,055 to 14,815 s each on 32 vCPUs (AMD EPYC, Intel Xeon).", "ωB97X-D3(BJ) relaxation of a complex, its vibrations, and single points in four functionals, in PySCF (34 atoms): 21,805 s on 32 vCPUs (AMD EPYC).", "ωB97X-V relaxation of a complex, its vibrations, and single points in four functionals, in PySCF (34 atoms): 29,331 s on 32 vCPUs (AMD EPYC)."]}